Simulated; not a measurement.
{"material": "Fm-3m LaBi(100) on P6₃/mmc WS₂(0001)", "family": "metals on semiconductors and insulators", "design": {"substrate": "WS2", "film": "LaBi", "fit": 1}, "method": "One abrupt interface between two stoichiometric slabs in vacuum, at 0 K, with the film strained to the substrate. Indices are on the axes of each space group's standard setting. Each crystal was relaxed beforehand in r²SCAN+rVV10 in VASP. The learned potential PET-MAD ranked its faces and endings, and with D3 chose the arrangement, and but for magnetic metals and some other magnets set the film's thinning and inner displacements and each slab's far face, which DFT holds as they are. r²SCAN+rVV10 in our DFT code (PAW, 480 eV, dipole correction) relaxed up to 6 Å on each side of the interface, and the same atoms of each slab alone, for up to three pairs of endings. The values are those of the pair with the highest work of separation less the cost of its two cuts, which is the potential's less what the bare slabs gain in DFT. Band edges are those of the unstrained bulk crystals in HSE06, plus any spin–orbit shift from r²SCAN in VASP, lined up by the atoms' potentials in each slab's middle, and followed to the interface along any field there.", "check_against_measurements": {"summary": "The barriers were compared with published measurements on 249 pairs, whatever face was measured and with a pair's two barriers related by its measured gap, and were 0.45 eV off for electrons and 0.53 for holes (root mean square), with the largest misses on wide gaps. Their differences between two substrates under one metal beat predicting none, though for electrons only narrowly without the gaps of over 5 eV, but those between two metals on one substrate didn't: they were 0.44 eV off against 0.38, though 70% of those measured at 0.2 eV or more had the right sign. The works were compared with those of 62 pairs, mostly from liquid drops on ceramics or glass and then raised by 28% (the median by which the solid metals' calculated surface energies exceed their liquids' measured surface tensions), and were 0.76 J/m² too high on average, most of all on nitrides, SiC and diamond, and their differences were worse than predicting none (1.04 against 0.54 J/m²). The dipole is unchecked. Where two metals' barriers were calculated to differ by 0.65 eV or more, the measured difference was typically a third of that, so a ranking of metals is the calculation's, and may not hold in real contacts. The 25 electron barriers that were calculated at 0.6 eV or less, with 1.5 eV or more for holes, were 0.5 eV too low on average. About a fifth of the library was added after this comparison: most of its magnets, ordered alloys and semimetals, every crystal of over 24 atoms, and those with Pr, Nd or a noble gas. Eleven electron barriers with those metals, seven of them Cr's, were then 0.77 eV off, or 0.43 without Cr on BN, which was 2.2 eV too low. Three more were stopped unfinished.", "properties": {"electron barrier": {"bar": "missed, with an error in a change of substrate of 0.63 eV, against a bar of 0.40 and 1.31 for predicting no change", "least_change_taken_as_resolved": "0.65 eV"}, "hole barrier": {"bar": "missed, with an error in a change of substrate of 0.80 eV, against a bar of 0.40 and 1.71 for predicting no change", "least_change_taken_as_resolved": "0.8 eV"}}, "failed": {"a barrier's change between two metals on one substrate": "an error of 0.44 eV, against a bar of 0.40 and 0.38 for predicting no change", "work of separation": "an error in a change of 1.04 J/m², against a bar of 0.45 and 0.54 for predicting no change"}}, "known_limit": "Against measurements of liquid metals on crystals with a gap, this method's works of separation did worse than predicting no change. They are those of ideal, clean faces, and can be many times the measured ones, above all on diamond, SiC and nitrides.", "warnings": ["Nothing tests how far the two crystals would react in time, or whether this interface could be grown. Other faces, endings or oxygen contents can give very different values."], "caution": "Some of these results are doubtful; see the notes after them.", "substrate": {"formula": "WS2", "space_group": "P6_3/mmc", "lattice_lengths_A": [3.167, 3.167, 12.419], "face": "(0001)", "cells_in_the_ending": 1, "outer_planes_before_relaxing": "S, W at 1.6 Å", "on_the_relaxed_bare_face": "each element's outermost atom lies at a depth of 0.0 Å for S and 1.6 Å for W", "hse06_gap_eV": 1.5, "r2scan_rvv10_gap_without_spin_orbit_coupling_eV": 1.11, "spin_orbit_coupling_included": true, "bare_ionisation_energy_eV": 5.46, "bare_electron_affinity_eV": 3.95}, "film": {"formula": "LaBi", "space_group": "Fm-3m", "lattice_lengths_A": [6.63, 6.63, 6.63], "face": "(100)", "cells_in_the_ending": 1, "outer_planes_before_relaxing": "LaBi, LaBi at 3.3 Å", "on_the_relaxed_bare_face": "each element's outermost atom lies at a depth of 0.0 Å for Bi and 0.2 Å for La", "note": "The lattice lengths are the unstrained crystal's, and the bare levels the strained film's.", "bare_work_function_eV": 3.77}, "fit": "5 cells of LaBi(100) on 12 of WS₂(0001), with [001] along [11-20], in 104.3 Å² and 184 atoms; the film is strained by −0.7% and −4.5% in the plane and +0.5% along its normal", "values": {"electron_barrier_eV": 0.23, "hole_barrier_eV": 1.27, "work_of_separation_J_per_m2": 0.45, "shortest_distance_across_A": 3.27, "interface_dipole_eV": -0.41}, "standard_errors": {"electron_barrier_eV": 0.2, "hole_barrier_eV": 0.2, "interface_dipole_eV": 0.2}, "definitions": {"electron_barrier_eV": "The substrate's conduction edge less the Fermi level.", "hole_barrier_eV": "The Fermi level less the substrate's valence edge.", "work_of_separation_J_per_m2": "The energy to part the interface into two relaxed slabs, with the film still strained.", "shortest_distance_across_A": "The shortest distance between an atom of the substrate and one of the film.", "interface_dipole_eV": "How far joining raises the film's levels against the substrate's, from where a common vacuum level puts them.", "standard_errors": "Rough allowances for tied endings, a field in a slab, charge in r²SCAN's bands or a semimetal's gap on the k-mesh. They aren't statistical, and leave out the method's own error."}, "search": ["the learned potential PET-MAD, with D3's dispersion, relaxed 32 placings, and has a work of separation of 0.71 J/m² for this one", "WS₂ ends, before relaxing and in one cell of its face, in S, W at 1.6 Å", "LaBi ends, before relaxing and in one cell of its face, in LaBi, LaBi at 3.3 Å"], "other_endings": [], "bonding": "shortest distance across 3.27 Å (La–S, the film's atom first); contacts within 1.17 times their covalent radii and 0.7 Å of both atoms' shortest: La–S 9.6 per nm² at 3.27–3.64 Å", "structure": {"cell_A": [[6.335, 0.0, 0.0], [-3.167, 16.458, 0.0], [0.0, 0.0, 48.0]], "symbols": "S W S S W S S W S S W S S W S S W S S W S S W S S W S S W S S W S S W S S W S S W S S W S S W S S W S S W S S W S S W S S W S S W S S W S S W S S W S S W S S W S S W S S W S S W S S W S S W S S W S S W S S W S S W S S W S S W S S W S S W S S W S S W S S W S S W S S W S S W S S W S S W S La Bi La Bi La Bi La Bi La Bi La Bi La Bi La Bi La Bi La Bi La Bi La Bi La Bi La Bi La Bi La Bi La Bi La Bi La Bi La Bi", "substrate_atoms": 144, "positions_from_the_learned_potential_A": [[1.58, 0.91, 6.59], [-0.0, 1.83, 8.15], [1.58, 0.91, 9.72], [-0.0, 1.83, 12.77], [1.58, 0.91, 14.33], [-0.0, 1.83, 15.89], [1.58, 0.91, 18.98], [-0.0, 1.83, 20.54], [1.58, 0.91, 22.1], [-0.0, 1.86, 25.13], [1.58, 0.91, 26.68], [-0.0, 1.81, 28.27], [4.75, 0.91, 6.59], [3.17, 1.83, 8.15], [4.75, 0.91, 9.72], [3.17, 1.83, 12.77], [4.75, 0.91, 14.33], [3.17, 1.83, 15.89], [4.75, 0.91, 18.98], [3.17, 1.83, 20.54], [4.75, 0.91, 22.1], [3.16, 1.84, 25.11], [4.75, 0.91, 26.67], [3.16, 1.8, 28.22], [3.17, 3.66, 6.59], [1.58, 4.57, 8.15], [3.17, 3.66, 9.72], [1.58, 4.57, 12.77], [3.17, 3.66, 14.33], [1.58, 4.57, 15.89], [3.17, 3.66, 18.98], [1.58, 4.57, 20.54], [3.17, 3.66, 22.1], [1.57, 4.59, 25.16], [3.17, 3.65, 26.7], [1.61, 4.56, 28.3], [1.58, 6.4, 6.59], [-0.0, 7.31, 8.15], [1.58, 6.4, 9.72], [-0.0, 7.31, 12.77], [1.58, 6.4, 14.33], [-0.0, 7.31, 15.89], [1.58, 6.4, 18.98], [-0.0, 7.31, 20.54], [1.58, 6.4, 22.1], [-0.0, 7.32, 25.18], [1.58, 6.4, 26.74], [-0.0, 7.32, 28.3], [0.0, 9.14, 6.59], [-1.58, 10.06, 8.15], [0.0, 9.14, 9.72], [-1.58, 10.06, 12.77], [-0.0, 9.14, 14.33], [-1.58, 10.06, 15.89], [-0.0, 9.14, 18.98], [-1.58, 10.06, 20.54], [-0.0, 9.14, 22.1], [-1.6, 10.04, 25.18], [-0.0, 9.15, 26.74], [-1.59, 10.08, 28.33], [0.0, 3.66, 6.59], [4.75, 4.57, 8.15], [0.0, 3.66, 9.72], [4.75, 4.57, 12.77], [-0.0, 3.66, 14.33], [4.75, 4.57, 15.89], [-0.0, 3.66, 18.98], [4.75, 4.57, 20.54], [-0.0, 3.66, 22.1], [4.76, 4.59, 25.16], [-0.0, 3.67, 26.73], [4.72, 4.55, 28.3], [4.75, 6.4, 6.59], [3.17, 7.31, 8.15], [4.75, 6.4, 9.72], [3.17, 7.31, 12.77], [4.75, 6.4, 14.33], [3.17, 7.31, 15.89], [4.75, 6.4, 18.98], [3.17, 7.31, 20.54], [4.75, 6.4, 22.1], [3.16, 7.32, 25.18], [4.75, 6.4, 26.74], [3.16, 7.28, 28.32], [3.17, 9.14, 6.59], [1.58, 10.06, 8.15], [3.17, 9.14, 9.72], [1.58, 10.06, 12.77], [3.17, 9.14, 14.33], [1.58, 10.06, 15.89], [3.17, 9.14, 18.98], [1.58, 10.06, 20.54], [3.17, 9.14, 22.1], [1.59, 10.04, 25.18], [3.16, 9.14, 26.77], [1.58, 10.08, 28.33], [1.58, 11.89, 6.59], [-0.0, 12.8, 8.15], [1.58, 11.89, 9.72], [-0.0, 12.8, 12.77], [1.58, 11.89, 14.33], [-0.0, 12.8, 15.89], [1.58, 11.89, 18.98], [-0.0, 12.8, 20.54], [1.58, 11.89, 22.1], [-0.0, 12.78, 25.12], [1.57, 11.89, 26.72], [-0.0, 12.85, 28.24], [0.0, 14.63, 6.59], [-1.58, 15.54, 8.15], [0.0, 14.63, 9.72], [-1.58, 15.54, 12.77], [-0.0, 14.63, 14.33], [-1.58, 15.54, 15.89], [-0.0, 14.63, 18.98], [-1.58, 15.54, 20.54], [-0.0, 14.63, 22.1], [-1.6, 15.54, 25.11], [-0.0, 14.63, 26.65], [-1.56, 15.55, 28.24], [-1.58, 11.89, 6.59], [3.17, 12.8, 8.15], [-1.58, 11.89, 9.72], [3.17, 12.8, 12.77], [-1.58, 11.89, 14.33], [3.17, 12.8, 15.89], [-1.58, 11.89, 18.98], [3.17, 12.8, 20.54], [-1.58, 11.89, 22.1], [3.16, 12.79, 25.15], [-1.58, 11.89, 26.72], [3.16, 12.82, 28.29], [3.17, 14.63, 6.59], [1.58, 15.54, 8.15], [3.17, 14.63, 9.72], [1.58, 15.54, 12.77], [3.17, 14.63, 14.33], [1.58, 15.54, 15.89], [3.17, 14.63, 18.98], [1.58, 15.54, 20.54], [3.17, 14.63, 22.1], [1.59, 15.54, 25.11], [3.16, 14.63, 26.7], [1.55, 15.55, 28.24], [-0.03, 5.59, 41.27], [-0.03, 8.88, 41.41], [3.14, 5.58, 38.09], [-0.03, 5.58, 38.06], [-0.03, 5.61, 34.76], [3.14, 5.58, 34.71], [3.15, 5.59, 31.04], [-0.02, 5.65, 31.58], [-0.03, 12.17, 41.27], [-0.03, 15.46, 41.41], [3.14, 12.17, 38.09], [-0.03, 12.17, 38.06], [-0.03, 12.17, 34.78], [3.14, 12.17, 34.74], [3.14, 12.13, 31.35], [-0.03, 12.16, 31.58], [3.14, 8.88, 41.27], [3.14, 12.17, 41.41], [-0.03, 8.88, 38.09], [3.14, 8.87, 38.06], [3.14, 8.87, 34.76], [-0.03, 8.89, 34.72], [-0.02, 8.93, 30.93], [3.15, 8.85, 31.59], [3.14, 2.29, 41.27], [3.14, 5.59, 41.41], [-0.03, 2.29, 38.09], [3.14, 2.29, 38.06], [3.14, 2.29, 34.77], [-0.03, 2.3, 34.75], [-0.03, 2.34, 31.39], [3.14, 2.31, 31.56], [3.14, 15.46, 41.27], [-0.03, 2.29, 41.41], [-0.03, 15.46, 38.09], [3.14, 15.46, 38.06], [3.14, 15.46, 34.74], [-0.02, 15.46, 34.71], [-0.02, 15.45, 30.98], [3.15, 15.47, 31.55]], "relaxed_positions_A": [[1.58, 0.91, 6.59], [-0.0, 1.83, 8.15], [1.58, 0.91, 9.72], [0.0, 1.83, 12.77], [1.58, 0.91, 14.33], [0.0, 1.83, 15.89], [1.58, 0.91, 18.98], [0.0, 1.83, 20.54], [1.58, 0.91, 22.1], [-0.0, 1.85, 25.23], [1.59, 0.91, 26.77], [-0.0, 1.82, 28.37], [4.75, 0.91, 6.59], [3.17, 1.83, 8.15], [4.75, 0.91, 9.72], [3.17, 1.83, 12.77], [4.75, 0.91, 14.33], [3.17, 1.83, 15.89], [4.75, 0.91, 18.98], [3.17, 1.83, 20.54], [4.75, 0.91, 22.1], [3.17, 1.82, 25.19], [4.74, 0.91, 26.77], [3.17, 1.82, 28.31], [3.17, 3.66, 6.59], [1.58, 4.57, 8.15], [3.17, 3.66, 9.72], [1.58, 4.57, 12.77], [3.17, 3.66, 14.33], [1.58, 4.57, 15.89], [3.17, 3.66, 18.98], [1.58, 4.57, 20.54], [3.17, 3.66, 22.1], [1.57, 4.58, 25.23], [3.17, 3.65, 26.76], [1.6, 4.56, 28.37], [1.58, 6.4, 6.59], [-0.0, 7.31, 8.15], [1.58, 6.4, 9.72], [0.0, 7.31, 12.77], [1.58, 6.4, 14.33], [0.0, 7.31, 15.89], [1.58, 6.4, 18.98], [0.0, 7.31, 20.54], [1.58, 6.4, 22.1], [-0.0, 7.31, 25.24], [1.58, 6.4, 26.8], [-0.0, 7.33, 28.37], [0.0, 9.14, 6.59], [-1.58, 10.06, 8.15], [0.0, 9.14, 9.72], [-1.58, 10.06, 12.77], [0.0, 9.14, 14.33], [-1.58, 10.06, 15.89], [0.0, 9.14, 18.98], [-1.58, 10.06, 20.54], [0.0, 9.14, 22.1], [-1.6, 10.05, 25.23], [-0.0, 9.15, 26.78], [-1.57, 10.06, 28.37], [0.0, 3.66, 6.59], [4.75, 4.57, 8.15], [0.0, 3.66, 9.72], [4.75, 4.57, 12.77], [0.0, 3.66, 14.33], [4.75, 4.57, 15.89], [0.0, 3.66, 18.98], [4.75, 4.57, 20.54], [0.0, 3.66, 22.1], [4.76, 4.58, 25.23], [-0.0, 3.67, 26.81], [4.73, 4.56, 28.37], [4.75, 6.4, 6.59], [3.17, 7.31, 8.15], [4.75, 6.4, 9.72], [3.17, 7.31, 12.77], [4.75, 6.4, 14.33], [3.17, 7.31, 15.89], [4.75, 6.4, 18.98], [3.17, 7.31, 20.54], [4.75, 6.4, 22.1], [3.17, 7.31, 25.24], [4.75, 6.4, 26.8], [3.17, 7.29, 28.39], [3.17, 9.14, 6.59], [1.58, 10.06, 8.15], [3.17, 9.14, 9.72], [1.58, 10.06, 12.77], [3.17, 9.14, 14.33], [1.58, 10.06, 15.89], [3.17, 9.14, 18.98], [1.58, 10.06, 20.54], [3.17, 9.14, 22.1], [1.59, 10.05, 25.23], [3.17, 9.13, 26.82], [1.57, 10.06, 28.37], [1.58, 11.89, 6.59], [-0.0, 12.8, 8.15], [1.58, 11.89, 9.72], [0.0, 12.8, 12.77], [1.58, 11.89, 14.33], [0.0, 12.8, 15.89], [1.58, 11.89, 18.98], [0.0, 12.8, 20.54], [1.58, 11.89, 22.1], [-0.0, 12.78, 25.19], [1.57, 11.88, 26.79], [-0.0, 12.82, 28.31], [0.0, 14.63, 6.59], [-1.58, 15.54, 8.15], [0.0, 14.63, 9.72], [-1.58, 15.54, 12.77], [0.0, 14.63, 14.33], [-1.58, 15.54, 15.89], [0.0, 14.63, 18.98], [-1.58, 15.54, 20.54], [0.0, 14.63, 22.1], [-1.6, 15.54, 25.21], [-0.0, 14.62, 26.74], [-1.55, 15.54, 28.34], [-1.58, 11.89, 6.59], [3.17, 12.8, 8.15], [-1.58, 11.89, 9.72], [3.17, 12.8, 12.77], [-1.58, 11.89, 14.33], [3.17, 12.8, 15.89], [-1.58, 11.89, 18.98], [3.17, 12.8, 20.54], [-1.58, 11.89, 22.1], [3.17, 12.8, 25.24], [-1.58, 11.88, 26.79], [3.17, 12.8, 28.38], [3.17, 14.63, 6.59], [1.58, 15.54, 8.15], [3.17, 14.63, 9.72], [1.58, 15.54, 12.77], [3.17, 14.63, 14.33], [1.58, 15.54, 15.89], [3.17, 14.63, 18.98], [1.58, 15.54, 20.54], [3.17, 14.63, 22.1], [1.6, 15.54, 25.21], [3.17, 14.64, 26.81], [1.55, 15.55, 28.34], [-0.02, 5.6, 41.4], [-0.02, 8.89, 41.54], [3.15, 5.6, 38.22], [-0.02, 5.6, 38.19], [-0.02, 5.61, 34.86], [3.15, 5.59, 34.83], [3.15, 5.6, 31.47], [-0.02, 5.59, 31.56], [-0.02, 12.18, 41.4], [-0.02, 15.48, 41.54], [3.15, 12.18, 38.22], [-0.02, 12.18, 38.19], [-0.02, 12.17, 34.89], [3.15, 12.18, 34.89], [3.15, 12.19, 31.61], [-0.02, 12.17, 31.58], [3.15, 8.89, 41.4], [3.15, 12.18, 41.54], [-0.02, 8.89, 38.22], [3.15, 8.89, 38.19], [3.15, 8.88, 34.86], [-0.02, 8.89, 34.82], [-0.02, 8.9, 31.42], [3.15, 8.9, 31.59], [3.15, 2.31, 41.4], [3.15, 5.6, 41.54], [-0.02, 2.31, 38.22], [3.15, 2.3, 38.19], [3.15, 2.31, 34.89], [-0.02, 2.31, 34.89], [-0.02, 2.3, 31.6], [3.15, 2.31, 31.57], [3.15, 15.48, 41.4], [-0.02, 2.31, 41.54], [-0.02, 15.47, 38.22], [3.15, 15.47, 38.19], [3.15, 15.47, 34.88], [-0.02, 15.47, 34.86], [-0.02, 15.47, 31.53], [3.15, 15.47, 31.59]], "largest_force_eV_per_A": 0.033}, "notes_on_the_results": {"warnings": ["The Fermi level has reached r²SCAN's own conduction band, whose carriers hold it back, so the barriers are less sure. The edges are read just behind the relaxed atoms.", "LaBi has few states at its Fermi level, which its faces, strain or doping can therefore move, and it's calculated without spin–orbit coupling. On this k-mesh its slab shows a gap of 0.16 eV, within which that level is unsure, and the standard errors allow half of it."]}, "run_times": ["structure search with the learned potential PET-MAD and D3 (184 atoms): 225 s on 16 vCPUs (Intel Xeon).", "r²SCAN+rVV10 potentials and edges of a bulk crystal in our DFT code (6 atoms): 7 s on 16 vCPUs (AMD EPYC).", "HSE06 band edges of a bulk crystal in our DFT code (6 atoms): 10 s on 16 vCPUs (AMD EPYC).", "r²SCAN+rVV10 relaxation of a slab in our DFT code, 3 runs (40 to 184 atoms): 63 to 1,128 s each on 16 vCPUs (AMD EPYC).", "r²SCAN+rVV10 single point of a slab in our DFT code, 2 runs (144 to 184 atoms): 154 to 300 s each on 60 vCPUs (Intel Xeon).", "r²SCAN+rVV10 single point of a slab in our DFT code (40 atoms): 128 s on 16 vCPUs (Intel Xeon)."]}